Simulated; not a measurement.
{"material": "Pnma LaScO₃(100) on I-42d CuInS₂(110)", "family": "junctions of semiconductors and insulators", "design": {"substrate": "CuInS2", "film": "LaScO3", "fit": 1}, "method": "One abrupt interface between two stoichiometric slabs in vacuum, at 0 K, with the film strained to the substrate. Indices are on the axes of each space group's standard setting. Each crystal was relaxed beforehand in r²SCAN+rVV10 in VASP. The learned potential PET-MAD ranked its faces and endings, and with D3 chose the arrangement, and but for magnetic metals and some other magnets set the film's thinning and inner displacements and each slab's far face, which DFT holds as they are. r²SCAN+rVV10 in our DFT code (PAW, 480 eV, dipole correction) relaxed up to 6 Å on each side of the interface, and the same atoms of each slab alone, for up to three pairs of endings. The values are those of the pair with the highest work of separation less the cost of its two cuts, which is the potential's less what the bare slabs gain in DFT. Band edges are those of the unstrained bulk crystals in HSE06, plus any spin–orbit shift from r²SCAN in VASP, lined up by the atoms' potentials in each slab's middle, and followed to the interface along any field there.", "check_against_measurements": {"summary": "The valence offsets were compared with published measurements on 103 pairs, whatever face was measured, and the conduction offsets on 40, many of them derived from measured gaps. They were 0.91 and 0.93 eV off (root mean square). Half of the valence offsets were within 0.38 eV, but 19 missed by over 1 eV, and the worst by 3.9 eV. Sorted afterwards, those with a face that is said to be made neutral by a partly filled plane, or with a warning of a field, did no better than predicting no change, and those with a gap of over 6 eV were about 1.2 eV off. The work and the dipole are unchecked. About a fifth of the library was added after this comparison: most of its magnets, ordered alloys and semimetals, every crystal of over 24 atoms, and those with Pr, Nd or a noble gas.", "properties": {"valence offset": {"bar": "missed, with a mean error in a change of 0.92 eV, against a bar of 0.35 and 1.76 for predicting no change", "least_change_taken_as_resolved": "0.95 eV"}, "conduction offset": {"bar": "missed, with a mean error in a change of 0.70 eV, against a bar of 0.35 and 1.42 for predicting no change", "least_change_taken_as_resolved": "0.95 eV"}}}, "known_limit": "Our DFT code often warns that a k-mesh, which is shifted off Γ, lacks the crystal's symmetry. For 107 bulk crystals with that warning, the HSE06 gaps were within 0.1 eV of VASP's. Its effect on the slabs is untested.", "warnings": ["Nothing tests how far the two crystals would react in time, or whether this interface could be grown. Other faces, endings or oxygen contents can give very different values."], "substrate": {"formula": "CuInS2", "space_group": "I-42d", "lattice_lengths_A": [5.497, 5.497, 11.102], "face": "(110)", "cells_in_the_ending": 1, "outer_planes_before_relaxing": "CuInS₂, CuInS₂ at 2.1 Å", "on_the_relaxed_bare_face": "each element's outermost atom lies at a depth of 0.0 Å for S, 0.7 Å for In and 0.8 Å for Cu", "hse06_gap_eV": 1.19, "r2scan_rvv10_gap_without_spin_orbit_coupling_eV": 0.36, "spin_orbit_coupling_included": true, "bare_ionisation_energy_eV": 5.83, "bare_electron_affinity_eV": 4.64}, "film": {"formula": "LaScO3", "space_group": "Pnma", "lattice_lengths_A": [5.786, 8.083, 5.672], "face": "(100)", "cells_in_the_ending": 1, "outer_planes_before_relaxing": "O₂, LaSc₂O at 1.1 Å, LaO at 1.4 Å, O₂ at 2.4 Å", "on_the_relaxed_bare_face": "each element's outermost atom lies at a depth of 0.0 Å for O, 0.6 Å for La and 0.9 Å for Sc", "note": "The lattice lengths are the unstrained crystal's, and the bare levels the strained film's.", "hse06_gap_eV": 5.84, "r2scan_rvv10_gap_without_spin_orbit_coupling_eV": 4.51, "spin_orbit_coupling_included": true, "bare_ionisation_energy_eV": 7.01, "bare_electron_affinity_eV": 1.17}, "fit": "2 cells of LaScO₃(100) on 2 of CuInS₂(110), with [010] along [1-10], in 86.3 Å² and 236 atoms; the film is strained by −2.1% and −3.8% in the plane and +2.6% along its normal", "values": {"valence_offset_eV": -1.89, "conduction_offset_eV": 2.76, "work_of_separation_J_per_m2": 1.08, "shortest_distance_across_A": 2.18, "interface_dipole_eV": -0.7, "alignment": "straddling (type I), with the lower conduction edge in CuInS₂ and the higher valence edge in CuInS₂"}, "standard_errors": {}, "definitions": {"valence_offset_eV": "The film's valence edge less the substrate's.", "conduction_offset_eV": "The film's conduction edge less the substrate's.", "work_of_separation_J_per_m2": "The energy to part the interface into two relaxed slabs, with the film still strained.", "shortest_distance_across_A": "The shortest distance between an atom of the substrate and one of the film.", "interface_dipole_eV": "How far joining raises the film's levels against the substrate's, from where a common vacuum level puts them."}, "search": ["the learned potential PET-MAD, with D3's dispersion, relaxed 32 placings, and has a work of separation of 1.19 J/m² for this one", "CuInS₂ ends, before relaxing and in one cell of its face, in CuInS₂, CuInS₂ at 2.1 Å", "LaScO₃ ends, before relaxing and in one cell of its face, in O₂, LaSc₂O at 1.1 Å, LaO at 1.4 Å, O₂ at 2.4 Å"], "other_endings": [], "bonding": "shortest distance across 2.18 Å (O–In, the film's atom first); contacts within 1.17 times their covalent radii and 0.7 Å of both atoms' shortest: O–In 3.5 per nm² at 2.18–2.23 Å, Sc–S 4.6 per nm² at 2.77–2.93 Å, La–S 5.8 per nm² at 3.11–3.48 Å, Sc–Cu 1.2 per nm² at 3.31 Å, La–Cu 2.3 per nm² at 3.75–3.78 Å", "structure": {"cell_A": [[4.459, 6.368, 0.0], [-9.094, 6.368, 0.0], [0.0, 0.0, 56.0]], "symbols": "S Cu In S S Cu In S S Cu In S S Cu In S S Cu In S S Cu In S S Cu In S S Cu In S S Cu In S S Cu In S S Cu In S S Cu In S S Cu In S S Cu In S S Cu In S S Cu In S S Cu In S S Cu In S S Cu In S S Cu In S S Cu In S S Cu In S S Cu In S S Cu In S O O La O Sc Sc O La O O O O La O Sc Sc O La O O O O La O Sc Sc O La O O O O La O Sc Sc O La O O O O La O Sc Sc O La O O O O La O Sc Sc O La O O O O La O Sc Sc O La O O O O La O Sc Sc O La O O O O La O Sc Sc O La O O O O La O Sc Sc O La O O O O La O Sc Sc O La O O O O La O Sc Sc O La O O O O La O Sc Sc O La O O O O La O Sc Sc O La O O", "substrate_atoms": 96, "positions_from_the_learned_potential_A": [[-3.39, 7.21, 6.77], [-0.85, 2.98, 7.44], [1.35, 6.0, 7.38], [1.05, 3.77, 6.64], [-4.75, 10.28, 8.71], [2.06, 3.31, 8.63], [-2.25, 6.4, 8.79], [-6.77, 7.34, 8.93], [1.14, 4.06, 10.62], [-5.69, 6.37, 10.73], [-1.18, 3.18, 10.73], [-3.5, 7.07, 10.85], [-6.91, 7.07, 12.56], [0.0, 0.0, 12.68], [2.23, 3.18, 12.68], [-4.55, 10.44, 12.79], [-3.39, 7.26, 14.51], [-1.16, 3.18, 14.62], [-5.71, 6.37, 14.62], [1.03, 3.89, 14.73], [-4.68, 10.26, 16.45], [-6.86, 9.55, 16.56], [0.0, 0.0, 16.56], [-6.78, 7.26, 16.68], [1.16, 4.07, 18.39], [-5.71, 6.37, 18.51], [-1.16, 3.18, 18.51], [-3.52, 7.07, 18.62], [-6.91, 7.07, 20.34], [0.0, 0.0, 20.45], [-6.86, 9.55, 20.45], [-4.55, 10.44, 20.56], [-3.39, 7.26, 22.28], [-1.16, 3.18, 22.39], [-5.71, 6.37, 22.39], [1.03, 3.89, 22.51], [-4.75, 10.27, 24.16], [2.18, 3.14, 24.35], [-9.08, 6.38, 24.34], [-6.76, 7.23, 24.47], [1.18, 4.08, 26.16], [-5.75, 6.4, 26.42], [-1.11, 3.22, 26.28], [-3.51, 7.03, 26.4], [-6.72, 7.29, 28.25], [-8.59, 6.32, 27.67], [2.14, 3.54, 28.41], [-4.45, 10.54, 28.17], [-1.08, 0.84, 6.77], [-3.17, 9.35, 7.44], [-5.43, 6.0, 7.38], [-1.27, 10.14, 6.64], [-2.43, 3.92, 8.71], [-4.72, 3.31, 8.63], [-9.03, 6.4, 8.79], [0.01, 7.34, 8.93], [-5.64, 4.06, 10.62], [1.09, 6.37, 10.73], [-3.5, 9.55, 10.73], [3.27, 7.07, 10.85], [-0.13, 7.07, 12.56], [-2.32, 6.37, 12.68], [-4.55, 3.18, 12.68], [-2.23, 4.07, 12.79], [-1.07, 0.89, 14.51], [-3.48, 9.55, 14.62], [1.07, 6.37, 14.62], [-1.29, 10.26, 14.73], [-2.36, 3.89, 16.45], [-0.09, 9.55, 16.56], [-2.32, 6.37, 16.56], [-0.0, 7.26, 16.68], [-5.62, 4.07, 18.39], [1.07, 6.37, 18.51], [-3.48, 9.55, 18.51], [3.26, 7.07, 18.62], [-0.13, 7.07, 20.34], [-2.32, 6.37, 20.45], [-0.09, 9.55, 20.45], [-2.23, 4.07, 20.56], [-1.07, 0.89, 22.28], [-3.48, 9.55, 22.39], [1.07, 6.37, 22.39], [-1.29, 10.26, 22.51], [-2.34, 3.89, 24.22], [-4.52, 3.18, 24.31], [-2.31, 6.36, 24.33], [0.01, 7.26, 24.45], [-5.73, 4.13, 26.04], [1.12, 6.37, 26.25], [-3.55, 9.49, 26.16], [3.28, 7.11, 26.41], [0.05, 6.83, 28.22], [-2.04, 6.04, 27.83], [-0.5, 9.14, 27.88], [-2.57, 3.87, 28.21], [-1.41, 3.6, 49.36], [0.96, 6.98, 49.36], [0.43, 4.83, 48.72], [0.08, 0.33, 48.82], [-5.05, 11.16, 48.39], [-7.39, 7.82, 48.39], [-1.52, 6.2, 48.4], [-1.73, 1.6, 48.22], [0.52, 2.85, 47.25], [2.32, 5.42, 47.24], [-2.25, 3.87, 46.65], [0.41, 7.67, 46.64], [-6.43, 9.64, 45.84], [-1.29, 1.29, 45.71], [1.61, 6.39, 45.5], [-0.63, 3.2, 45.5], [0.02, 5.12, 45.32], [-3.98, 3.18, 45.13], [0.95, 2.57, 44.3], [2.73, 5.11, 44.29], [-1.77, 3.52, 43.72], [0.91, 7.35, 43.72], [0.52, 4.77, 42.84], [0.06, 0.34, 42.74], [-5.24, 11.17, 42.53], [-7.47, 7.99, 42.53], [-1.35, 6.07, 42.32], [-1.81, 1.66, 42.21], [0.49, 2.9, 41.32], [2.27, 5.43, 41.32], [-2.24, 3.85, 40.76], [0.44, 7.68, 40.76], [-6.4, 9.62, 39.87], [-1.3, 1.3, 39.77], [1.59, 6.4, 39.55], [-0.64, 3.21, 39.56], [0.02, 5.12, 39.35], [-3.98, 3.17, 39.24], [0.95, 2.57, 38.36], [2.73, 5.11, 38.36], [-1.77, 3.52, 37.79], [0.91, 7.35, 37.78], [0.52, 4.77, 36.9], [0.06, 0.34, 36.8], [-5.24, 11.17, 36.59], [-7.47, 7.99, 36.59], [-1.35, 6.07, 36.38], [-1.81, 1.66, 36.27], [0.49, 2.9, 35.39], [2.27, 5.43, 35.38], [-2.22, 3.83, 34.83], [0.45, 7.66, 34.83], [-6.39, 9.59, 33.98], [-1.29, 1.28, 33.89], [1.6, 6.4, 33.63], [-0.66, 3.19, 33.61], [0.02, 5.11, 33.43], [-3.99, 3.2, 33.34], [0.97, 2.52, 32.52], [2.8, 5.1, 32.53], [-1.71, 3.41, 31.75], [1.01, 7.3, 31.74], [0.42, 4.83, 31.03], [0.04, 0.34, 30.88], [-5.31, 11.16, 30.81], [-7.5, 8.05, 30.78], [-1.46, 6.13, 30.84], [-1.74, 1.57, 30.13], [0.39, 2.93, 29.62], [2.25, 5.4, 29.63], [-5.96, 6.78, 49.36], [-3.59, 10.16, 49.36], [-4.12, 8.02, 48.72], [-4.46, 3.51, 48.82], [-0.5, 7.98, 48.39], [-2.84, 4.63, 48.39], [-6.06, 9.38, 48.4], [-6.27, 4.78, 48.22], [-4.03, 6.04, 47.25], [-2.23, 8.6, 47.24], [-6.8, 7.06, 46.65], [-4.13, 10.86, 46.64], [-1.88, 6.45, 45.84], [-5.84, 4.48, 45.71], [-2.94, 9.57, 45.5], [-5.18, 6.38, 45.5], [-4.53, 8.31, 45.32], [-8.53, 6.36, 45.13], [-3.6, 5.76, 44.3], [-1.82, 8.3, 44.29], [-6.32, 6.71, 43.72], [-3.64, 10.53, 43.72], [-4.02, 7.95, 42.84], [-4.49, 3.53, 42.74], [-0.69, 7.99, 42.53], [-2.92, 4.8, 42.53], [-5.9, 9.26, 42.32], [-6.36, 4.84, 42.21], [-4.06, 6.08, 41.32], [-2.28, 8.62, 41.32], [-6.79, 7.03, 40.76], [-4.1, 10.86, 40.76], [-1.86, 6.43, 39.87], [-5.85, 4.48, 39.77], [-2.96, 9.58, 39.55], [-5.19, 6.4, 39.56], [-4.53, 8.31, 39.35], [-8.52, 6.36, 39.24], [-3.6, 5.76, 38.36], [-1.82, 8.3, 38.36], [-6.32, 6.71, 37.79], [-3.64, 10.53, 37.78], [-4.02, 7.95, 36.9], [-4.49, 3.53, 36.8], [-0.69, 7.99, 36.59], [-2.92, 4.8, 36.59], [-5.9, 9.26, 36.38], [-6.36, 4.84, 36.27], [-4.06, 6.08, 35.39], [-2.28, 8.62, 35.38], [-6.76, 7.04, 34.84], [-4.11, 10.83, 34.83], [-1.85, 6.43, 33.96], [-5.88, 4.5, 33.88], [-2.96, 9.59, 33.59], [-5.19, 6.4, 33.6], [-4.51, 8.29, 33.3], [-8.51, 6.35, 33.35], [-3.59, 5.6, 32.59], [-1.74, 8.34, 32.49], [-6.36, 6.68, 31.85], [-3.57, 10.54, 31.77], [-3.98, 8.02, 30.8], [-4.43, 3.49, 30.92], [-0.73, 7.97, 30.79], [-2.97, 4.87, 30.77], [-5.92, 9.26, 30.56], [-6.27, 4.93, 30.22], [-4.27, 6.04, 29.81], [-1.99, 8.96, 29.45]], "relaxed_positions_A": [[-3.39, 7.21, 6.77], [-0.85, 2.98, 7.44], [1.35, 6.0, 7.38], [1.05, 3.77, 6.64], [-4.75, 10.28, 8.71], [2.06, 3.31, 8.63], [-2.25, 6.4, 8.79], [-6.77, 7.34, 8.93], [1.14, 4.06, 10.62], [-5.69, 6.37, 10.73], [-1.18, 3.18, 10.73], [-3.5, 7.07, 10.85], [-6.91, 7.07, 12.56], [0.0, 0.0, 12.68], [2.23, 3.18, 12.68], [-4.55, 10.44, 12.79], [-3.39, 7.26, 14.51], [-1.16, 3.18, 14.62], [-5.71, 6.37, 14.62], [1.03, 3.89, 14.73], [-4.68, 10.26, 16.45], [-6.86, 9.55, 16.56], [0.0, 0.0, 16.56], [-6.78, 7.26, 16.68], [1.16, 4.07, 18.39], [-5.71, 6.37, 18.51], [-1.16, 3.18, 18.51], [-3.52, 7.07, 18.62], [-6.91, 7.07, 20.34], [0.0, 0.0, 20.45], [-6.86, 9.55, 20.45], [-4.55, 10.44, 20.56], [-3.39, 7.26, 22.28], [-1.16, 3.18, 22.39], [-5.71, 6.37, 22.39], [1.03, 3.89, 22.51], [-4.74, 10.25, 24.17], [2.2, 3.14, 24.34], [-9.08, 6.36, 24.33], [-6.76, 7.23, 24.47], [1.19, 4.1, 26.16], [-5.77, 6.39, 26.41], [-1.1, 3.23, 26.28], [-3.52, 7.0, 26.4], [-6.72, 7.31, 28.25], [-8.57, 6.34, 27.61], [2.14, 3.54, 28.41], [-4.44, 10.57, 28.19], [-1.08, 0.84, 6.77], [-3.17, 9.35, 7.44], [-5.43, 6.0, 7.38], [-1.27, 10.14, 6.64], [-2.43, 3.92, 8.71], [-4.72, 3.31, 8.63], [-9.03, 6.4, 8.79], [0.01, 7.34, 8.93], [-5.64, 4.06, 10.62], [1.09, 6.37, 10.73], [-3.5, 9.55, 10.73], [3.27, 7.07, 10.85], [-0.13, 7.07, 12.56], [-2.32, 6.37, 12.68], [-4.55, 3.18, 12.68], [-2.23, 4.07, 12.79], [-1.07, 0.89, 14.51], [-3.48, 9.55, 14.62], [1.07, 6.37, 14.62], [-1.29, 10.26, 14.73], [-2.36, 3.89, 16.45], [-0.09, 9.55, 16.56], [-2.32, 6.37, 16.56], [-0.0, 7.26, 16.68], [-5.62, 4.07, 18.39], [1.07, 6.37, 18.51], [-3.48, 9.55, 18.51], [3.26, 7.07, 18.62], [-0.13, 7.07, 20.34], [-2.32, 6.37, 20.45], [-0.09, 9.55, 20.45], [-2.23, 4.07, 20.56], [-1.07, 0.89, 22.28], [-3.48, 9.55, 22.39], [1.07, 6.37, 22.39], [-1.29, 10.26, 22.51], [-2.35, 3.88, 24.23], [-4.52, 3.2, 24.32], [-2.3, 6.36, 24.32], [0.01, 7.28, 24.45], [-5.73, 4.12, 26.06], [1.13, 6.38, 26.25], [-3.55, 9.47, 26.19], [3.28, 7.12, 26.39], [0.05, 6.82, 28.23], [-2.04, 6.04, 27.84], [-0.49, 9.13, 27.9], [-2.58, 3.85, 28.22], [-1.41, 3.6, 49.4], [0.96, 6.98, 49.4], [0.43, 4.83, 48.76], [0.08, 0.33, 48.86], [-5.05, 11.16, 48.43], [-7.39, 7.82, 48.43], [-1.51, 6.2, 48.44], [-1.73, 1.6, 48.26], [0.52, 2.86, 47.29], [2.32, 5.42, 47.28], [-2.25, 3.88, 46.69], [0.41, 7.67, 46.68], [-6.43, 9.64, 45.88], [-1.29, 1.29, 45.75], [1.61, 6.39, 45.54], [-0.63, 3.2, 45.54], [0.02, 5.12, 45.35], [-3.98, 3.18, 45.17], [0.95, 2.57, 44.34], [2.73, 5.11, 44.33], [-1.77, 3.52, 43.76], [0.91, 7.35, 43.76], [0.52, 4.77, 42.88], [0.06, 0.35, 42.78], [-5.24, 11.17, 42.57], [-7.47, 7.99, 42.57], [-1.35, 6.07, 42.36], [-1.81, 1.66, 42.25], [0.49, 2.9, 41.36], [2.27, 5.44, 41.36], [-2.24, 3.85, 40.8], [0.45, 7.68, 40.8], [-6.4, 9.62, 39.91], [-1.3, 1.3, 39.81], [1.59, 6.4, 39.59], [-0.64, 3.21, 39.6], [0.02, 5.12, 39.39], [-3.98, 3.17, 39.28], [0.95, 2.57, 38.4], [2.73, 5.11, 38.4], [-1.77, 3.52, 37.83], [0.91, 7.35, 37.82], [0.52, 4.77, 36.94], [0.06, 0.35, 36.84], [-5.24, 11.17, 36.63], [-7.47, 7.99, 36.63], [-1.35, 6.07, 36.42], [-1.81, 1.66, 36.31], [0.49, 2.9, 35.43], [2.27, 5.44, 35.42], [-2.23, 3.84, 34.86], [0.45, 7.66, 34.86], [-6.39, 9.59, 34.02], [-1.29, 1.28, 33.91], [1.6, 6.41, 33.66], [-0.66, 3.19, 33.64], [0.03, 5.11, 33.47], [-4.0, 3.19, 33.36], [0.96, 2.53, 32.53], [2.79, 5.11, 32.55], [-1.72, 3.41, 31.79], [0.99, 7.32, 31.78], [0.41, 4.83, 31.06], [0.06, 0.33, 30.87], [-5.31, 11.16, 30.84], [-7.51, 8.06, 30.8], [-1.48, 6.15, 30.87], [-1.75, 1.57, 30.17], [0.39, 2.94, 29.64], [2.25, 5.4, 29.66], [-5.96, 6.78, 49.4], [-3.59, 10.17, 49.4], [-4.12, 8.02, 48.76], [-4.46, 3.51, 48.86], [-0.5, 7.98, 48.43], [-2.84, 4.64, 48.43], [-6.06, 9.38, 48.44], [-6.27, 4.78, 48.26], [-4.03, 6.04, 47.29], [-2.23, 8.61, 47.28], [-6.8, 7.06, 46.69], [-4.13, 10.86, 46.68], [-1.88, 6.45, 45.88], [-5.84, 4.48, 45.75], [-2.94, 9.57, 45.54], [-5.18, 6.38, 45.54], [-4.53, 8.31, 45.35], [-8.53, 6.36, 45.17], [-3.6, 5.76, 44.34], [-1.82, 8.3, 44.33], [-6.32, 6.71, 43.76], [-3.64, 10.53, 43.76], [-4.02, 7.95, 42.88], [-4.49, 3.53, 42.78], [-0.69, 7.99, 42.57], [-2.92, 4.8, 42.57], [-5.9, 9.26, 42.36], [-6.36, 4.84, 42.25], [-4.06, 6.08, 41.36], [-2.28, 8.62, 41.36], [-6.79, 7.03, 40.8], [-4.1, 10.86, 40.8], [-1.86, 6.43, 39.91], [-5.85, 4.48, 39.81], [-2.96, 9.58, 39.59], [-5.19, 6.4, 39.6], [-4.53, 8.31, 39.39], [-8.52, 6.36, 39.28], [-3.6, 5.76, 38.4], [-1.82, 8.3, 38.4], [-6.32, 6.71, 37.83], [-3.64, 10.53, 37.82], [-4.02, 7.95, 36.94], [-4.49, 3.53, 36.84], [-0.69, 7.99, 36.63], [-2.92, 4.8, 36.63], [-5.9, 9.26, 36.42], [-6.36, 4.84, 36.31], [-4.06, 6.08, 35.43], [-2.28, 8.62, 35.42], [-6.76, 7.05, 34.87], [-4.12, 10.83, 34.85], [-1.86, 6.43, 33.99], [-5.88, 4.51, 33.9], [-2.97, 9.59, 33.62], [-5.19, 6.4, 33.62], [-4.51, 8.3, 33.34], [-8.5, 6.35, 33.37], [-3.6, 5.61, 32.6], [-1.75, 8.35, 32.52], [-6.35, 6.68, 31.87], [-3.57, 10.55, 31.81], [-3.99, 8.01, 30.83], [-4.43, 3.48, 30.93], [-0.74, 7.98, 30.81], [-2.97, 4.86, 30.79], [-5.92, 9.26, 30.58], [-6.29, 4.93, 30.23], [-4.26, 6.03, 29.82], [-2.0, 8.96, 29.47]], "largest_force_eV_per_A": 0.077}, "notes_on_the_results": {"warnings": ["In the slab of LaScO₃, the elements' potentials have shifted from the bulk's by amounts that differ by 0.30 eV, and their mean places its edges."]}, "run_times": ["structure search with the learned potential PET-MAD and D3 (236 atoms): 299 s on 16 vCPUs (Intel Xeon).", "r²SCAN+rVV10 potentials and edges of a bulk crystal in our DFT code, 2 runs (8 to 20 atoms): 5 to 11 s each on 16 vCPUs (AMD EPYC).", "HSE06 band edges of a bulk crystal in our DFT code (8 atoms): 9 s on 16 vCPUs (AMD EPYC).", "HSE06 band edges of a bulk crystal in our DFT code (20 atoms): 10 s on 60 vCPUs (AMD EPYC).", "r²SCAN+rVV10 relaxation of a slab in our DFT code, 3 runs (96 to 236 atoms): 103 to 814 s each on 16 vCPUs (AMD EPYC, Intel Xeon).", "r²SCAN+rVV10 single point of a slab in our DFT code, 3 runs (96 to 236 atoms): 51 to 524 s each on 16 vCPUs (AMD EPYC, Intel Xeon)."]}